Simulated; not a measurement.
{"property": "nucleation of a metal on a surface: a small cluster, flat against heaped", "metal": "Pt", "atoms": 2, "substrate": "Ru(0001), with a quarter layer of O in hcp hollows (2×2)", "series": ["Pt clusters on Ru(0001), with a quarter layer of O in hcp hollows (2×2), by the number of atoms", "Clusters of 2 atoms on Ru(0001), with a quarter layer of O in hcp hollows (2×2), by the metal", "Clusters of 2 Pt atoms, by the substrate"], "slab": "The slab was cut from the bulk crystal, with 4 atomic layers. The lowest 2 are held at the bulk's places. Its cell has 68 atoms.", "method": "Plane-wave PAW DFT, with a dipole correction, a 3×3 k-mesh and 0.15 eV of Gaussian smearing, from which the energies are extrapolated to none. r²SCAN+rVV10 (cutoff 570 eV) chose the structures. RPBE (510 eV) and PBEsol (510 eV) relaxed those again wherever they give a value, with no wider search. All are on r²SCAN+rVV10's lattice. In the DFT code each final energy had a search for lower electronic states with collinear spins, which doesn't try every magnetic order. There is no spin–orbit, zero-point or thermal term, and no vibrations were calculated. The free atom is in each method's lowest state, which needn't be the real atom's.", "search": "The learned potentials PET-MAD-S v1.6.0 and PET-OMat-S v1.0.0 (with D3) and a third one relaxed 350 random, grown and altered starts, and any that split or came within 4.3 Å of its periodic image was dropped. r²SCAN+rVV10 at 450 eV on a 2×2 k-mesh shifted off Γ began to relax 14 of their low structures, and went on with 7, of which 3 had the full settings. A potential also chose some of the relaxations' steps, but every structure here ends on DFT's own forces (at most 0.06 eV/Å, or 0.08 in the other relaxed methods).", "definitions": "A cluster is heaped if an atom sits on top of others, or stands over 1.2 Å above one and clearly further from the slab, so an upright one counts. Any other is called flat, and can be tilted, puckered or even three-dimensional. Either may be a saddle. One under which a bond of the slab has parted counts apart, as reacted. Reactions, alloying and defects weren't searched for. But for their difference, the energies are of the lower of flat and heaped, and a positive binding is a gain.", "known_errors": "This method missed our own marks against measurements. In r²SCAN+rVV10, dimers' binding on metals had a median error of 47% (0.09 eV; always guessing the measured median gives 34%), too strong in 6 of 14, with the right sign in 10 of 11 changes over 0.1 eV. Lone atoms' binding, nearly all on metals, had a median error of 26% (0.53 eV; always guessing the measured median gives 15%), too strong in 21 of 26, with the right sign in 48 of 62 changes over 0.1 eV. Whether the flat cluster of six is the lower gave the observed wetting in 50 of 59 pairs, and wrongly said 'wets' in 9 and 'does not wet' in 0, while guessing that metals alone are wetted gets 50. No nitride, silica or passivated face was among these. A search of twice the effort from another seed, on 25 random pairs of this sort, ended over 0.1 eV lower for 8 of 129 structures and as much higher for 1 (by at most 1.2 eV, or 11% of that one's binding against free atoms). It found 6 forms that the first hadn't, and missed 3. With a denser mesh (and a metal one layer thicker) or a wider sheet, the binding per atom of 12 clusters of four against free atoms moved by at most 0.09 eV (2%). Heaped less flat moved by at most 0.11 eV (10% of its mean size), but for one case whose new search missed the lowest heap, by 2.0 eV.", "doubts": ["Some of these results are doubtful; see the notes after them."], "energies_eV": {"heaped less flat, for the whole cluster (positive if flat is lower)": {"r²SCAN+rVV10": 2.48, "RPBE": 1.72, "PBEsol": 2.38}, "binding per atom, against lone adatoms": {"r²SCAN+rVV10": 0.13, "RPBE": 0.03, "PBEsol": 0.18}, "binding of the last atom, against a lone adatom": {"r²SCAN+rVV10": 0.26, "RPBE": 0.06, "PBEsol": 0.36}, "energy per atom over the bulk metal": {"r²SCAN+rVV10": 1.09, "RPBE": 0.88, "PBEsol": 1.1}, "binding per atom, against free atoms": {"r²SCAN+rVV10": 5.02, "RPBE": 3.95, "PBEsol": 5.32}}, "agreement_on_the_sign": {"heaped less flat, for the whole cluster (positive if flat is lower)": "all 3 methods agree", "binding per atom, against lone adatoms": "too close to tell, as a value is within 0.04 eV of zero"}, "reacted_over_the_lowest_intact_in_r²SCAN+rVV10_eV": -0.26, "structures_in_r²SCAN+rVV10": {"surface_cell_ang": [[10.79, 0.0], [-5.39, 9.34]], "flat": {"shape": "a line", "raised_atoms": 0, "distances_between_neighbours_ang": [2.61], "each_atom's_nearest_in_the_slab_ang": ["Ru 2.56, Ru 2.59, Ru 2.61", "Ru 2.56, Ru 2.59, Ru 2.60"], "heights_over_the_clean_slab's_highest_atom_but_H_ang": [0.94, 0.94], "largest_move_of_a_slab_atom_but_H_ang": 0.18, "bader_charge_e": -0.43, "atoms'_Hirshfeld_moments_muB": [0.0, 0.0], "moment_of_the_cell_muB": 0.0, "work_function_eV": 4.91, "binding_within_the_cluster_lifted_off_and_frozen_eV": 2.98, "binding_of_that_frozen_cluster_to_the_slab_eV": 7.06, "distance_to_its_periodic_image_ang": 8.2, "atoms_from_its_middle_ang": ["Pt -0.65 1.13 0.00", "Pt 0.65 -1.13 0.00"], "nearest_slab_atoms_ang": ["Ru -2.04 0.46 -2.04", "Ru -0.63 -1.99 -2.04", "Ru -0.72 2.72 -2.04", "Ru 2.00 -1.98 -2.04", "Ru 0.71 0.41 -2.10", "O -2.16 -1.25 -0.94", "O 3.48 -1.14 -0.94", "O 0.75 3.58 -0.94"]}, "heaped": {"shape": "a line", "raised_atoms": 1, "distances_between_neighbours_ang": [2.32], "each_atom's_nearest_in_the_slab_ang": ["O 4.25", "Ru 2.45, Ru 2.56, Ru 2.56"], "heights_over_the_clean_slab's_highest_atom_but_H_ang": [3.13, 0.84], "largest_move_of_a_slab_atom_but_H_ang": 0.13, "bader_charge_e": -0.33, "atoms'_Hirshfeld_moments_muB": [0.3, 0.1], "moment_of_the_cell_muB": 0.6, "work_function_eV": 5.47, "binding_within_the_cluster_lifted_off_and_frozen_eV": 3.7, "binding_of_that_frozen_cluster_to_the_slab_eV": 3.86, "distance_to_its_periodic_image_ang": 10.8, "atoms_from_its_middle_ang": ["Pt 0.14 -0.08 1.15", "Pt -0.14 0.08 -1.15"], "nearest_slab_atoms_ang": ["Ru 1.07 -0.62 -3.16", "Ru -1.70 -0.56 -3.07", "Ru -0.37 1.75 -3.07", "O -1.72 -2.27 -1.98", "O 1.11 2.62 -1.98"]}, "reacted": {"shape": "a line", "distances_between_neighbours_ang": [2.51], "each_atom's_nearest_in_the_slab_ang": ["Ru 2.56, Ru 2.60, Ru 2.74", "O 2.05"], "heights_over_the_clean_slab's_highest_atom_but_H_ang": [0.97, 0.82], "slab_bonds_parted": {"O–Ru": 2}, "largest_move_of_a_slab_atom_but_H_ang": 2.08, "bader_charge_e": -0.25, "atoms'_Hirshfeld_moments_muB": [0.0, 0.0], "moment_of_the_cell_muB": 0.0, "work_function_eV": 5.03, "distance_to_its_periodic_image_ang": 8.3, "atoms_from_its_middle_ang": ["Pt -0.64 -1.08 0.07", "Pt 0.64 1.08 -0.07"], "nearest_slab_atoms_ang": ["O 1.73 2.77 -0.43", "Ru 1.91 0.34 -2.10", "Ru 0.44 -1.88 -2.10", "Ru -0.99 0.40 -2.04", "Ru 0.45 2.90 -1.97", "Ru -2.26 -1.82 -2.01", "O -2.26 -3.47 -0.88"]}}, "lone_adatom": {"binding_against_the_free_atom_eV": {"r²SCAN+rVV10": 4.89, "RPBE": 3.92, "PBEsol": 5.14}, "in_r²SCAN+rVV10": {"each_atom's_nearest_in_the_slab_ang": ["Ru 2.56, Ru 2.56, Ru 2.56"], "heights_over_the_clean_slab's_highest_atom_but_H_ang": [0.97], "largest_move_of_a_slab_atom_but_H_ang": 0.06, "bader_charge_e": -0.26, "atoms'_Hirshfeld_moments_muB": [0.0], "moment_of_the_cell_muB": 0.0, "work_function_eV": 4.95}}, "free_atom's_unpaired_electrons": {"r²SCAN+rVV10": 2.0, "RPBE": 2.0, "PBEsol": 2.0}, "bulk_metal_cohesive_energy_eV": {"r²SCAN+rVV10": 6.11, "RPBE": 4.83, "PBEsol": 6.41}, "clean_slab_in_r²SCAN+rVV10": {"work_function_eV": 5.3}, "notes_on_the_results": {"doubts": ["With 2 Pt a reacted structure lies lower in r²SCAN+rVV10, so the intact ones that the energies use are only metastable.", "The program questioned the state or energy of the free atom in PBEsol (fractionally_occupied_shell).", "The clean slab is magnetic in r²SCAN+rVV10, which may be an artefact, and the energies there include whatever of that magnetism the metal quenches."]}, "run_times": ["relaxations with a learned potential, and not DFT, 6 runs (69 to 70 atoms): 1 to 6 s each on one shared H100.", "search for a cluster's structures on the learned potential PET-MAD-S v1.6.0, 2 runs (69 to 70 atoms): 159 to 391 s each on 8 vCPUs (AMD EPYC).", "search for a cluster's structures on the learned potential PET-OMat-S v1.0.0, 2 runs (69 to 70 atoms): 174 to 440 s each on 8 vCPUs (AMD EPYC).", "r²SCAN+rVV10 points of a first look at a cluster, in the DFT code, 7 runs (69 to 70 atoms): 73 to 538 s each on 8 vCPUs (AMD EPYC, Intel Xeon).", "r²SCAN+rVV10 points of a first look at a cluster (first steps chosen on PET-MAD-S v1.6.0, corrected to them), in the DFT code, 9 runs (69 to 70 atoms): 82 to 538 s each on 8 vCPUs (AMD EPYC, AMD EPYC 9755, Intel Xeon).", "r²SCAN+rVV10 points of a first look at a cluster (first steps chosen on PET-OMat-S v1.0.0, corrected to them), in the DFT code, 16 runs (69 to 70 atoms): 74 to 548 s each on 8 vCPUs (AMD EPYC, AMD EPYC 9755, Intel Xeon).", "r²SCAN+rVV10 points that relax a cluster (first steps chosen on PET-OMat-S v1.0.0, corrected to them), in the DFT code, 4 runs (69 to 70 atoms): 209 to 1,518 s each on 8 vCPUs (AMD EPYC, AMD EPYC 9755, Intel Xeon).", "r²SCAN+rVV10 points that relax a cluster, with the search for lower states (first steps chosen on PET-MAD-S v1.6.0, corrected to them), in the DFT code, 4 runs (69 to 70 atoms): 1,003 to 9,950 s each on 16 vCPUs (AMD EPYC, Intel Xeon).", "r²SCAN+rVV10 points that relax a cluster, with the search for lower states (first steps chosen on PET-OMat-S v1.0.0, corrected to them), in the DFT code (70 atoms): 1,930 s on 16 vCPUs (AMD EPYC).", "RPBE points that relax a cluster, with the search for lower states (first steps chosen on PET-MAD-S v1.6.0, corrected to them), in the DFT code, 4 runs (69 to 70 atoms): 491 to 930 s each on 16 vCPUs (AMD EPYC, AMD EPYC 9755, Intel Xeon).", "PBEsol points that relax a cluster, with the search for lower states (first steps chosen on PET-MAD-S v1.6.0, corrected to them), in the DFT code, 4 runs (69 to 70 atoms): 483 to 650 s each on 16 vCPUs (AMD EPYC, AMD EPYC 9755, Intel Xeon, Intel Xeon 6975P-C).", "r²SCAN+rVV10 single points of a cluster lifted off its slab, with the search for lower states, in the DFT code, 2 runs (2 atoms): 89 to 275 s each on 8 vCPUs (AMD EPYC 9755).", "r²SCAN+rVV10 relaxation of a clean slab (68 atoms): 922 s on 16 vCPUs (AMD EPYC).", "test of whether clusters break a slab's bonds, on the learned potential PET-MAD-S v1.6.0 (72 atoms): 141 s on 4 vCPUs (AMD EPYC).", "test of whether clusters break a slab's bonds, on the learned potential PET-OMat-S v1.0.0 (72 atoms): 128 s on 4 vCPUs (AMD EPYC).", "drawing of a cluster's random starts, 14 runs (69 to 74 atoms): 2 to 3 s each on 4 vCPUs (AMD EPYC).", "RPBE relaxation of a clean slab, 2 runs (68 atoms): 31 to 399 s each on 16 vCPUs (AMD EPYC).", "PBEsol relaxation of a clean slab, 2 runs (68 atoms): 29 to 449 s each on 16 vCPUs (AMD EPYC).", "r²SCAN+rVV10 single point of a clean slab, with the search for lower states, in the DFT code (68 atoms): 1,071 s on 16 vCPUs (AMD EPYC).", "r²SCAN+rVV10 states of a free atom in the DFT code (1 atoms): 323 s on 8 vCPUs (AMD EPYC).", "r²SCAN+rVV10 relaxation of a bulk metal in the DFT code (1 atoms): 10 s on 8 vCPUs (AMD EPYC).", "RPBE single point of a clean slab, with the search for lower states, in the DFT code (68 atoms): 249 s on 16 vCPUs (AMD EPYC).", "RPBE states of a free atom in the DFT code (1 atoms): 31 s on 8 vCPUs (AMD EPYC).", "RPBE relaxation of a bulk metal in the DFT code (1 atoms): 9 s on 8 vCPUs (AMD EPYC).", "PBEsol single point of a clean slab, with the search for lower states, in the DFT code (68 atoms): 247 s on 16 vCPUs (AMD EPYC).", "PBEsol states of a free atom in the DFT code (1 atoms): 22 s on 8 vCPUs (AMD EPYC).", "PBEsol relaxation of a bulk metal in the DFT code (1 atoms): 7 s on 8 vCPUs (AMD EPYC)."]}